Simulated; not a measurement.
{"formula": "Cm6OsO12", "space_group": "R-3", "property": "magnetic ground state among collinear orders", "method": {"name": "r²SCAN", "program": "dft", "known_error": "On compounds of Ce, Yb and the actinides in our tests, it told rightly whether a magnet has a net moment or is an antiferromagnet in 29 of 41, and gave moments to 30 of 43 that have no magnetic order."}, "notes": ["The moments are spins alone, and a site's is that within a sphere whose radius is about 0.4 of its atom's shortest bond. That holds only a third to three quarters of a 4d or 5d ion's spin.", "A label such as O2 counts that element's sites, in the structure's order.", "The values with spin–orbit coupling rest on a further run, with no atom moved and the spins started along c. All the others leave it out.", "Nearly all the compounds of Cm from which the hull is built are copies of like elements' compounds, so a missing competing phase is likelier than usual.", "Without a U, r²SCAN can turn an insulating oxide or halide with moments into a metal.", "The magnetic orders were compared without spin–orbit coupling, which is strong on Os, and can change which is lowest.", "r²SCAN can give a metal moments that are too large, or that the real one lacks, and can choose the wrong order."], "caution": "Some of these results are doubtful; see the notes after them.", "values": {"magnetic_order": "antiferromagnetic", "kind_of_order_is_decided_in_this_method": true, "net_moment_μB_per_formula_unit": 0.0, "site_moments_μB": {"Cm": [6.21, -6.21], "Os": [1.32, -1.32], "O2": [0.08, -0.08]}, "with_spin_orbit": {"sizes_of_spin_moments_μB": {"Cm": 6.0, "Os": 1.33}}, "without_it_on_the_same_k_points": {"sizes_of_spin_moments_μB": {"Cm": 6.21, "Os": 1.32}}, "list_of_orders": [{"order": "the ground state's order (spins opposed in none of the Cm–Os pairs at 3.64 Å, none of the Cm–Cm pairs at 3.65 Å, all at 3.69 Å and all of the Cm–Os pairs at 4.11 Å)", "energy_meV_per_magnetic_atom": -8.5}, {"order": "spins opposed in 1/6 of the Cm–Os pairs at 3.64 Å, 1/3 of the Cm–Cm pairs at 3.65 Å, 1/3 at 3.69 Å and 1/6 of the Cm–Os pairs at 4.11 Å", "energy_meV_per_magnetic_atom": -2.4}, {"order": "spins opposed in 1/3 of the Cm–Os pairs at 3.64 Å, 2/3 of the Cm–Cm pairs at 3.65 Å, 2/3 at 3.69 Å and 1/3 of the Cm–Os pairs at 4.11 Å", "energy_meV_per_magnetic_atom": -0.4}, {"order": "parallel spins", "energy_meV_per_magnetic_atom": 0}, {"order": "Cm opposed to Os (spins opposed in all of the Cm–Os pairs at 3.64 Å, none of the Cm–Cm pairs at 3.65 Å, none at 3.69 Å and all of the Cm–Os pairs at 4.11 Å)", "energy_meV_per_magnetic_atom": 2.2}]}, "structure": {"cell": {"a": 10.023, "c": 9.527}, "sites": [["Cm", "18f", 0.0483, 0.2585, 0.65], ["Os", "3a", 0, 0, 0], ["O", "18f", 0.0366, 0.2239, 0.4012], ["O", "18f", 0.0412, 0.1857, 0.8921]], "relaxed_in": "r²SCAN", "starting_structure": "a guess, made by putting other elements into another crystal's structure, with its cell estimated from like compounds, by learned potentials and a fit to DFT's volumes"}, "ground_state": {"method": "r²SCAN", "program": "dft", "energy_above_hull_meV_per_atom": 0}, "notes_on_the_results": {"notes": ["By their coarse meshes of k-points, the list's energies can be several meV off.", "Spins are parallel out to 3.65 Å, and opposed in all of the Cm–Cm pairs at 3.68 Å and in all at 3.72 Å. The spins form alternating (001) layers, 3.2 Å apart.", "This is the lowest state found from 18 collinear starts. The list's distances and energies, per Cm or Os atom, are from rougher runs with fewer k-points, on the structure relaxed from parallel spins. With the two compared states relaxed and with the full k-points, this state lies 9.3 meV per Cm or Os atom below parallel spins. The list leaves out further states, from −0.4 up.", "The ground state's Fermi level lies less than 0.1 eV below a gap of about 1.4 eV, with 2 holes between them for every 38 atoms.", "Spin–orbit coupling takes the ground state's density of states at the Fermi level from 0.67 to 0.51 per eV per atom. So large a change may come from a sharp peak, and is then unreliable."]}}